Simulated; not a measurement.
{"formula": "K3Tl3PtO8", "space_group": "R-3m", "property": "Bader charges", "method": {"name": "r²SCAN, with Bader's analysis of the density", "program": "our DFT code", "known_error": "In our tests on over 100 crystals, our DFT code's and VASP's mean charges of an element differed by 0.01 e in the median, and by about 0.3 e at most, in perchlorates, where our DFT code's match a calculation with all the electrons."}, "notes": ["Sites are numbered by element in the order of the structure's list, and are given only where an element's atoms differ by 0.05 e or more.", "A Bader charge is not an oxidation state: in a salt it's usually smaller, and in an alloy it also counts how the atoms share the space.", "Our own script averages the atoms' charges, and gives any maximum of the density on a bond between two like atoms of a non-metal or metalloid to those atoms.", "The values leave out spin–orbit coupling.", "The remaining notes are on the crystal's structure and ground state.", "In our tests on compounds of Rh, Ir, Pd, Pt or Au with oxygen or a halogen, the gap in r²SCAN was typically 30 to 50% narrower than HSE06's, which may itself be too wide.", "With spin–orbit coupling a gap in r²SCAN is usually too narrow, so it needn't be nearer the real one than the gap without."], "structure": {"cell": {"a": 6.751, "c": 18.43}, "sites": [["K", "9d", 0.5, 0, 0.5], ["Tl", "9e", 0.5, 0, 0], ["Pt", "3a", 0, 0, 0], ["O", "6c", 0, 0, 0.2681], ["O", "18h", 0.1473, 0.8527, 0.0582]], "relaxed_in": "r²SCAN", "starting_structure": "a guess, made by putting other elements into another crystal's structure, and relaxing or resizing it with learned potentials"}, "values": {"mean_charges_e": {"K": 0.84, "Tl": 1.49, "Pt": 1.6, "O": -1.07}, "charges_of_unlike_sites_e": {"O1": -1.15, "O2": -1.05}, "mean_basin_volumes_Å3": {"K": 18.6, "Tl": 17.3, "Pt": 12.8, "O": 14.1}}, "ground_state": {"method": "r²SCAN", "program": "our DFT code", "energy_above_hull_meV_per_atom": 0, "magnetic_order": "none"}, "notes_on_the_results": {"notes": ["The basins leave out 4% of the cell, where the density is under 0.001 electrons per bohr³."]}, "run_times": {"this_property": ["Our DFT code, r²SCAN single point with Bader charges (15 atoms, 196 k-points): 22 s on 4 vCPUs (Intel Xeon)."]}}